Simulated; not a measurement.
{"formula": "Zr2AlSn", "space_group": "P2_1/m", "property": "plasma frequency and Fermi velocity", "method": {"name": "r²SCAN", "program": "The DFT code and BoltzTraP2 26.3.1", "known_error": "In our tests on 28 metals, its plasma frequencies missed the measured ones by 13% in the median and were mostly too high, most of all in the magnets Fe and FeSn, at 1.7 and 2.6 times the measured."}, "notes": ["BoltzTraP2 interpolated the bands from 882 irreducible k-points. The sums over the Fermi surface are at 300 K, without spin–orbit coupling. The plasma frequency is Drude's, unscreened. All electrons are taken to have one mean free path λ, which isn't calculated. Correlations that make electrons heavier are left out."], "values": {"plasma_frequency_eV": 3.35, "rms_fermi_velocity_1e5_m_per_s": 4.48, "resistivity_times_mean_free_path_1e-16_ohm_m2": 20.2, "lowest_plasma_frequency_eV": 2.6, "highest_plasma_frequency_eV": 4.3, "resistivity_times_mean_free_path_along_best_axis_1e-16_ohm_m2": 12.2, "resistivity_times_mean_free_path_along_worst_axis_1e-16_ohm_m2": 33.7}, "structure": {"cell": {"a": 5.676, "b": 4.045, "c": 7.973, "beta": 110.61}, "sites": [["Zr", "2e", 0.2304, 0.25, 0.4339], ["Zr", "2e", 0.6981, 0.25, 0.9226], ["Al", "2e", 0.6228, 0.25, 0.2936], ["Sn", "2e", 0.1177, 0.25, 0.7906]], "relaxed_in": "r²SCAN", "starting_structure": "a guess, made by putting other elements into a known structure and scaling its cell"}, "ground_state": {"method": "r²SCAN", "program": "dft", "energy_above_hull_meV_per_atom": 89, "magnetic_order": "none"}, "notes_on_the_results": {"notes": ["The plasma frequency is 4.30 eV along b, 2.91 at 3° from a and 2.60 at 3° from the normal to the ab plane, with a root mean square of 3.35. On their own k-mesh, these sums have 0.46 states per eV and atom at the Fermi level.", "The resistivity times λ is 12.2 × 10⁻¹⁶ Ω m² along b, 26.9 along a and 33.7 normal to the ab plane, with a harmonic mean of 20.2."]}, "run_times": {"this_property": ["r²SCAN single point with band energies, 5 runs (8 atoms, 270 k-points): from 8 s (bands at 126 k-points) to 17 s (bands at 882 k-points) on 16 vCPUs (AMD EPYC), summing to 58 s.", "BoltzTraP2, band interpolation and Boltzmann transport, 3 runs (8 atoms, 5 bands): from 4 s (126 irreducible k-points) to 6 s (882 irreducible k-points) on 4 vCPUs (AMD EPYC), summing to 14 s.", "Together these used 16 vCPU-minutes."]}}